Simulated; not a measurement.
{"material": "R-3m Bi₂Te₃(0001) on P-4m2 Ga₂AsP(100) [zincblende (110)]", "family": "junctions of semiconductors and insulators", "design": {"substrate": "Ga2AsP", "film": "Bi2Te3", "fit": 1}, "method": "One abrupt interface between two stoichiometric slabs in vacuum, at 0 K, with the film strained to the substrate. Indices are on the axes of each space group's standard setting. Each crystal was relaxed beforehand in r²SCAN+rVV10 in VASP. The learned potential PET-MAD ranked its faces and endings, and with D3 chose the arrangement, and but for magnetic metals and some other magnets set the film's thinning and inner displacements and each slab's far face, which DFT holds as they are. r²SCAN+rVV10 in our DFT code (PAW, 480 eV, dipole correction) relaxed up to 6 Å on each side of the interface, and the same atoms of each slab alone, for up to three pairs of endings. The values are those of the pair with the highest work of separation less the cost of its two cuts, which is the potential's less what the bare slabs gain in DFT. Band edges are those of the unstrained bulk crystals in HSE06, plus any spin–orbit shift, lined up by the atoms' potentials in each slab's middle, and followed to the interface along any field there. The spin–orbit shifts of Bi₂Te₃ are HSE06's own, on that build. They're how far the whole zone's edges move, against the mean potential, when the coupling is turned on. The spin–orbit shifts of Ga₂AsP are from r²SCAN in VASP.", "check_against_measurements": {"summary": "The valence offsets were compared with published measurements on 103 pairs, whatever face was measured, and the conduction offsets on 40, many of them derived from measured gaps. They were 0.91 and 0.93 eV off (root mean square). Half of the valence offsets were within 0.38 eV, but 19 missed by over 1 eV, and the worst by 3.9 eV. Sorted afterwards, those with a face that is said to be made neutral by a partly filled plane, or with a warning of a field, did no better than predicting no change, and those with a gap of over 6 eV were about 1.2 eV off. The work and the dipole are unchecked. About a fifth of the library was added after this comparison: most of its magnets, ordered alloys and semimetals, every crystal of over 24 atoms, and those with Pr, Nd or a noble gas.", "properties": {"valence offset": {"bar": "missed, with a mean error in a change of 0.92 eV, against a bar of 0.35 and 1.76 for predicting no change", "least_change_taken_as_resolved": "0.95 eV"}, "conduction offset": {"bar": "missed, with a mean error in a change of 0.70 eV, against a bar of 0.35 and 1.42 for predicting no change", "least_change_taken_as_resolved": "0.95 eV"}}}, "known_limit": "Our DFT code often warns that a k-mesh, which is shifted off Γ, lacks the crystal's symmetry. For 107 bulk crystals with that warning, the HSE06 gaps were within 0.1 eV of VASP's. Its effect on the slabs is untested.", "warnings": ["Under this face, Ga₂AsP's ordered cell has planes with unlike shares of As and P, where a random alloy's are alike. So its bare levels and the values belong to this ordering and ending, and needn't be the alloy's.", "Ga₂AsP is a small ordered cell, which stands for a crystal whose mixed atoms are usually disordered. Its gap and band edges may differ from a random one's by a few tenths of an eV.", "Nothing tests how far the two crystals would react in time, or whether this interface could be grown. Other faces, endings or oxygen contents can give very different values."], "caution": "Some of these results are doubtful; see the notes after them.", "substrate": {"formula": "Ga2AsP", "space_group": "P-4m2", "lattice_lengths_A": [3.912, 3.912, 5.561], "face": "(100)", "cells_in_the_ending": 1, "outer_planes_before_relaxing": "GaP, GaAs at 2.0 Å", "on_the_relaxed_bare_face": "each element's outermost atom lies at a depth of 0.0 Å for P, 0.5 Å for Ga and 2.1 Å for As", "hse06_gap_eV": 1.76, "r2scan_rvv10_gap_without_spin_orbit_coupling_eV": 1.45, "spin_orbit_coupling_included": true, "bare_ionisation_energy_eV": 5.4, "bare_electron_affinity_eV": 3.64}, "film": {"formula": "Bi2Te3", "space_group": "R-3m", "lattice_lengths_A": [4.393, 4.393, 31.582], "face": "(0001)", "cells_in_the_ending": 1, "outer_planes_before_relaxing": "Te, Bi at 1.7 Å", "on_the_relaxed_bare_face": "each element's outermost atom lies at a depth of 0.0 Å for Te and 1.7 Å for Bi", "note": "The lattice lengths are the unstrained crystal's, and the bare levels the strained film's.", "hse06_gap_eV": 0.08, "r2scan_rvv10_gap_without_spin_orbit_coupling_eV": 0.72, "spin_orbit_coupling_included": true, "bare_ionisation_energy_eV": 5.39, "bare_electron_affinity_eV": 5.3}, "fit": "5 cells of Bi₂Te₃(0001) on 4 of Ga₂AsP(100), with [10-10] along [010], in 87.0 Å² and 171 atoms; the film is strained by +2.8% and +1.3% in the plane and −2.5% along its normal", "values": {"valence_offset_eV": null, "conduction_offset_eV": null, "work_of_separation_J_per_m2": 0.31, "shortest_distance_across_A": 3.02, "interface_dipole_eV": null, "alignment": null}, "standard_errors": {}, "definitions": {"valence_offset_eV": "The film's valence edge less the substrate's.", "conduction_offset_eV": "The film's conduction edge less the substrate's.", "work_of_separation_J_per_m2": "The energy to part the interface into two relaxed slabs, with the film still strained.", "shortest_distance_across_A": "The shortest distance between an atom of the substrate and one of the film.", "interface_dipole_eV": "How far joining raises the film's levels against the substrate's, from where a common vacuum level puts them."}, "search": ["the learned potential PET-MAD, with D3's dispersion, relaxed 32 placings of 2 pairs of endings, and has a work of separation of 0.31 J/m² for this one", "Ga₂AsP ends, before relaxing and in one cell of its face, in GaP, GaAs at 2.0 Å", "Bi₂Te₃ ends, before relaxing and in one cell of its face, in Te, Bi at 1.7 Å", "Ga₂AsP's indices are on its ordered cell's axes, and its (100) is the (110) face of its parent zincblende"], "other_endings": null, "bonding": "shortest distance across 3.02 Å (Te–Ga, the film's atom first); contacts within 1.17 times their covalent radii and 0.7 Å of both atoms' shortest: Te–Ga 1.1 per nm² at 3.02 Å", "structure": {"cell_A": [[-7.824, 0.0, 0.0], [-3.912, -11.122, 0.0], [0.0, 0.0, 67.2]], "symbols": "Ga As Ga P Ga As Ga P Ga As Ga P Ga As Ga P Ga As Ga P Ga As Ga P Ga As Ga P Ga As Ga P Ga As Ga P Ga As Ga P Ga As Ga P Ga As Ga P Ga As Ga P Ga As Ga P Ga As Ga P Ga As Ga P Ga As Ga P Ga As Ga P Ga As Ga P Ga As Ga P Ga As Ga P Ga As Ga P Ga As Ga P Ga As Ga P Te Bi Te Bi Te Te Bi Te Bi Te Te Bi Te Bi Te Te Bi Te Bi Te Te Bi Te Bi Te Te Bi Te Bi Te Te Bi Te Bi Te Te Bi Te Bi Te Te Bi Te Bi Te Te Bi Te Bi Te Te Bi Te Bi Te Te Bi Te Bi Te Te Bi Te Bi Te Te Bi Te Bi Te Te Bi Te Bi Te", "substrate_atoms": 96, "positions_from_the_learned_potential_A": [[-5.87, -1.01, 8.15], [-7.82, -5.39, 7.42], [-7.82, -4.13, 9.54], [-5.86, -2.78, 9.68], [-5.86, -1.41, 11.63], [-7.82, -5.52, 11.58], [-7.82, -4.12, 13.56], [-5.87, -2.78, 13.56], [-5.87, -1.44, 15.52], [-7.82, -5.56, 15.52], [-7.82, -4.12, 17.47], [-5.87, -2.78, 17.47], [-5.87, -1.44, 19.43], [-7.82, -5.56, 19.43], [-7.82, -4.12, 21.39], [-5.87, -2.78, 21.39], [-5.87, -1.44, 23.34], [-7.82, -5.56, 23.34], [-7.83, -4.14, 25.31], [-5.87, -2.79, 25.28], [-5.88, -1.46, 27.24], [-7.83, -5.58, 27.28], [-7.83, -3.92, 29.04], [-5.91, -2.6, 29.29], [-1.96, -1.01, 8.15], [-3.91, -5.39, 7.42], [-3.91, -4.13, 9.54], [-1.95, -2.78, 9.68], [-1.95, -1.41, 11.63], [-3.91, -5.52, 11.58], [-3.91, -4.12, 13.56], [-1.96, -2.78, 13.56], [-1.96, -1.44, 15.52], [-3.91, -5.56, 15.52], [-3.91, -4.12, 17.47], [-1.96, -2.78, 17.47], [-1.96, -1.44, 19.43], [-3.91, -5.56, 19.43], [-3.91, -4.12, 21.39], [-1.96, -2.78, 21.39], [-1.96, -1.44, 23.34], [-3.91, -5.56, 23.34], [-3.91, -4.14, 25.32], [-1.96, -2.79, 25.28], [-1.95, -1.47, 27.26], [-3.92, -5.56, 27.32], [-3.93, -3.78, 28.99], [-1.93, -2.61, 29.3], [-5.87, -6.57, 8.15], [-7.82, -10.95, 7.42], [-7.82, -9.69, 9.54], [-5.86, -8.34, 9.68], [-5.86, -6.97, 11.63], [-7.82, -11.08, 11.58], [-7.82, -9.68, 13.56], [-5.87, -8.34, 13.56], [-5.87, -7.0, 15.52], [-3.91, 0.0, 15.52], [-7.82, -9.68, 17.47], [-5.87, -8.34, 17.47], [-5.87, -7.0, 19.43], [-3.91, 0.0, 19.43], [-7.82, -9.68, 21.39], [-5.87, -8.34, 21.39], [-5.87, -7.0, 23.34], [-3.91, 0.0, 23.34], [-7.83, -9.7, 25.32], [-5.88, -8.33, 25.29], [-5.87, -7.01, 27.27], [-3.92, -0.04, 27.28], [-7.84, -9.48, 29.03], [-5.87, -8.23, 29.28], [-9.78, -6.57, 8.15], [-3.91, -10.95, 7.42], [-3.91, -9.69, 9.54], [-9.78, -8.34, 9.68], [-9.78, -6.97, 11.63], [-3.91, -11.08, 11.58], [-3.91, -9.68, 13.56], [-9.78, -8.34, 13.56], [-9.78, -7.0, 15.52], [0.0, 0.0, 15.52], [-3.91, -9.68, 17.47], [-9.78, -8.34, 17.47], [-9.78, -7.0, 19.43], [0.0, 0.0, 19.43], [-3.91, -9.68, 21.39], [-9.78, -8.34, 21.39], [-9.78, -7.0, 23.34], [0.0, 0.0, 23.34], [-3.92, -9.67, 25.28], [-9.78, -8.33, 25.29], [-9.79, -7.01, 27.28], [-7.83, -0.03, 27.21], [-3.91, -9.38, 28.8], [-9.8, -8.21, 29.3], [-5.21, -1.15, 59.78], [-6.53, -3.37, 58.12], [-7.85, -1.15, 56.09], [-5.26, -1.15, 54.1], [-6.58, -3.37, 52.43], [-7.85, -1.15, 49.49], [-1.34, -3.37, 47.82], [-6.56, -3.38, 45.83], [-7.87, -1.15, 43.84], [-1.36, -3.37, 42.17], [-6.54, -3.38, 39.23], [-7.86, -1.15, 37.56], [-5.27, -1.17, 35.56], [-6.65, -3.37, 33.5], [-7.91, -1.03, 31.84], [-1.3, -3.37, 59.78], [-2.62, -5.6, 58.12], [-3.94, -3.37, 56.09], [-1.35, -3.37, 54.1], [-2.67, -5.6, 52.43], [-3.94, -3.38, 49.49], [-5.25, -5.6, 47.82], [-2.65, -5.6, 45.83], [-3.96, -3.37, 43.84], [-5.27, -5.6, 42.17], [-2.63, -5.6, 39.23], [-3.95, -3.37, 37.56], [-1.35, -3.34, 35.59], [-2.6, -5.65, 33.64], [-4.0, -3.56, 32.01], [-9.12, -7.82, 59.78], [-10.44, -10.04, 58.12], [-3.94, -7.82, 56.09], [-9.18, -7.82, 54.1], [-10.49, -10.05, 52.43], [-3.94, -7.83, 49.49], [-5.25, -10.05, 47.82], [-10.47, -10.05, 45.83], [-3.96, -7.82, 43.84], [-5.27, -10.05, 42.17], [-10.46, -10.05, 39.23], [-3.95, -7.82, 37.56], [-9.16, -7.85, 35.66], [-10.51, -10.06, 33.59], [-3.99, -7.76, 32.0], [-5.21, -5.6, 59.78], [-6.53, -7.82, 58.12], [-7.85, -5.6, 56.09], [-5.26, -5.6, 54.1], [-6.58, -7.82, 52.43], [-7.85, -5.6, 49.49], [-9.16, -7.82, 47.82], [-6.56, -7.83, 45.83], [-7.87, -5.6, 43.84], [-9.19, -7.82, 42.17], [-6.54, -7.83, 39.23], [-7.86, -5.6, 37.56], [-5.3, -5.6, 35.5], [-6.56, -7.79, 33.51], [-7.93, -5.5, 31.73], [-5.21, -10.05, 59.78], [-2.62, -1.15, 58.12], [-7.85, -10.05, 56.09], [-5.26, -10.05, 54.1], [-2.67, -1.15, 52.43], [-7.85, -10.05, 49.49], [-5.25, -1.15, 47.82], [-2.65, -1.15, 45.83], [-7.87, -10.05, 43.84], [-5.27, -1.15, 42.17], [-2.63, -1.15, 39.23], [-7.86, -10.05, 37.56], [-5.33, -10.02, 35.47], [-2.6, -1.18, 33.52], [-7.91, -10.14, 31.87]], "relaxed_positions_A": [[-5.87, -1.01, 8.15], [-7.82, -5.39, 7.42], [-7.82, -4.13, 9.54], [-5.86, -2.78, 9.68], [-5.86, -1.41, 11.63], [-7.82, -5.52, 11.58], [-7.82, -4.12, 13.56], [-5.87, -2.78, 13.56], [-5.87, -1.44, 15.52], [-7.82, -5.56, 15.52], [-7.82, -4.12, 17.47], [-5.87, -2.78, 17.47], [-5.87, -1.44, 19.43], [-7.82, -5.56, 19.43], [-7.82, -4.12, 21.39], [-5.87, -2.78, 21.39], [-5.87, -1.44, 23.34], [-7.82, -5.56, 23.34], [-7.83, -4.12, 25.3], [-5.87, -2.78, 25.29], [-5.89, -1.46, 27.26], [-7.83, -5.58, 27.27], [-7.83, -3.85, 28.94], [-5.9, -2.61, 29.31], [-1.96, -1.01, 8.15], [-3.91, -5.39, 7.42], [-3.91, -4.13, 9.54], [-1.95, -2.78, 9.68], [-1.95, -1.41, 11.63], [-3.91, -5.52, 11.58], [-3.91, -4.12, 13.56], [-1.96, -2.78, 13.56], [-1.96, -1.44, 15.52], [-3.91, -5.56, 15.52], [-3.91, -4.12, 17.47], [-1.96, -2.78, 17.47], [-1.96, -1.44, 19.43], [-3.91, -5.56, 19.43], [-3.91, -4.12, 21.39], [-1.96, -2.78, 21.39], [-1.96, -1.44, 23.34], [-3.91, -5.56, 23.34], [-3.92, -4.13, 25.3], [-1.96, -2.78, 25.29], [-1.96, -1.46, 27.27], [-3.92, -5.58, 27.28], [-3.93, -3.78, 28.89], [-1.95, -2.62, 29.32], [-5.87, -6.57, 8.15], [-7.82, -10.95, 7.42], [-7.82, -9.69, 9.54], [-5.86, -8.34, 9.68], [-5.86, -6.97, 11.63], [-7.82, -11.08, 11.58], [-7.82, -9.68, 13.56], [-5.87, -8.34, 13.56], [-5.87, -7.0, 15.52], [-3.91, 0.0, 15.52], [-7.82, -9.68, 17.47], [-5.87, -8.34, 17.47], [-5.87, -7.0, 19.43], [-3.91, 0.0, 19.43], [-7.82, -9.68, 21.39], [-5.87, -8.34, 21.39], [-5.87, -7.0, 23.34], [-3.91, 0.0, 23.34], [-7.83, -9.69, 25.32], [-5.88, -8.34, 25.29], [-5.88, -7.02, 27.26], [-3.92, -0.03, 27.29], [-7.84, -9.43, 28.99], [-5.89, -8.19, 29.3], [-9.78, -6.57, 8.15], [-3.91, -10.95, 7.42], [-3.91, -9.69, 9.54], [-9.78, -8.34, 9.68], [-9.78, -6.97, 11.63], [-3.91, -11.08, 11.58], [-3.91, -9.68, 13.56], [-9.78, -8.34, 13.56], [-9.78, -7.0, 15.52], [0.0, 0.0, 15.52], [-3.91, -9.68, 17.47], [-9.78, -8.34, 17.47], [-9.78, -7.0, 19.43], [0.0, 0.0, 19.43], [-3.91, -9.68, 21.39], [-9.78, -8.34, 21.39], [-9.78, -7.0, 23.34], [0.0, 0.0, 23.34], [-3.92, -9.67, 25.28], [-9.78, -8.34, 25.3], [-9.79, -7.02, 27.28], [-7.83, -0.02, 27.24], [-3.92, -9.34, 28.82], [-9.79, -8.18, 29.32], [-5.22, -1.14, 59.86], [-6.53, -3.37, 58.2], [-7.85, -1.14, 56.17], [-5.27, -1.14, 54.18], [-6.58, -3.37, 52.51], [-7.85, -1.15, 49.57], [-1.34, -3.37, 47.9], [-6.56, -3.37, 45.91], [-7.88, -1.14, 43.92], [-1.37, -3.37, 42.25], [-6.55, -3.37, 39.31], [-7.86, -1.14, 37.64], [-5.27, -1.16, 35.65], [-6.61, -3.37, 33.6], [-7.89, -1.07, 31.92], [-1.3, -3.37, 59.86], [-2.62, -5.59, 58.2], [-3.94, -3.37, 56.17], [-1.36, -3.37, 54.18], [-2.67, -5.59, 52.51], [-3.94, -3.37, 49.57], [-5.25, -5.59, 47.9], [-2.65, -5.59, 45.91], [-3.96, -3.37, 43.92], [-5.28, -5.59, 42.25], [-2.64, -5.6, 39.31], [-3.95, -3.37, 37.64], [-1.35, -3.34, 35.66], [-2.61, -5.62, 33.72], [-3.97, -3.49, 32.08], [-9.13, -7.82, 59.86], [-10.45, -10.04, 58.2], [-3.94, -7.82, 56.17], [-9.18, -7.81, 54.18], [-10.49, -10.04, 52.51], [-3.94, -7.82, 49.57], [-5.25, -10.04, 47.9], [-10.48, -10.04, 45.91], [-3.96, -7.81, 43.92], [-5.28, -10.04, 42.25], [-10.46, -10.04, 39.31], [-3.95, -7.82, 37.64], [-9.16, -7.84, 35.7], [-10.5, -10.06, 33.66], [-3.95, -7.77, 32.06], [-5.22, -5.59, 59.86], [-6.53, -7.81, 58.2], [-7.85, -5.59, 56.17], [-5.27, -5.59, 54.18], [-6.58, -7.82, 52.51], [-7.85, -5.6, 49.57], [-9.17, -7.82, 47.9], [-6.56, -7.82, 45.91], [-7.88, -5.59, 43.92], [-9.19, -7.82, 42.25], [-6.55, -7.82, 39.31], [-7.86, -5.59, 37.64], [-5.3, -5.61, 35.59], [-6.56, -7.8, 33.57], [-7.91, -5.54, 31.85], [-5.22, -10.04, 59.86], [-2.62, -1.14, 58.2], [-7.85, -10.04, 56.17], [-5.27, -10.04, 54.18], [-2.67, -1.14, 52.51], [-7.85, -10.04, 49.57], [-5.25, -1.14, 47.9], [-2.65, -1.15, 45.91], [-7.88, -10.04, 43.92], [-5.28, -1.14, 42.25], [-2.64, -1.15, 39.31], [-7.86, -10.04, 37.64], [-5.29, -10.02, 35.57], [-2.6, -1.16, 33.62], [-7.9, -10.13, 31.92]], "largest_force_eV_per_A": 0.016}, "notes_on_the_results": {"warnings": ["Spin–orbit coupling may close or invert Bi₂Te₃'s gap, so its edges may be out by a few tenths of an eV.", "The comparison with measurements had no search of the whole zone, and took every spin–orbit shift from r²SCAN, so it doesn't test how the edges of Bi₂Te₃ are found here."], "why_null": "Values of valence_offset_eV, conduction_offset_eV, interface_dipole_eV, alignment and other_endings that aren't known to be sound are left out."}, "run_times": ["structure search with the learned potential PET-MAD and D3 (171 atoms): 323 s on 16 vCPUs (AMD EPYC).", "r²SCAN+rVV10 potentials and edges of a bulk crystal in our DFT code, 2 runs (4 to 5 atoms): 7 s each on 16 vCPUs (AMD EPYC, Intel Xeon).", "HSE06 band edges of a bulk crystal in our DFT code, 2 runs (4 to 5 atoms): 6 to 10 s each on 16 vCPUs (AMD EPYC).", "r²SCAN+rVV10 relaxation of a slab in our DFT code, 5 runs (75 to 171 atoms): 63 to 605 s each on 16 vCPUs (AMD EPYC, Intel Xeon).", "r²SCAN+rVV10 single point of a slab in our DFT code, 5 runs (75 to 171 atoms): 85 to 627 s each on 16 vCPUs (AMD EPYC, Intel Xeon).", "HSE06 band edges of Ga₂AsP, at listed points and over the zone, in our DFT code (4 atoms): 11 s on 16 vCPUs (Intel Xeon).", "HSE06 band edges of Bi₂Te₃, at listed points and over the zone, in our DFT code (5 atoms): 14 s on 16 vCPUs (AMD EPYC).", "HSE06 band edges of Bi₂Te₃ over the zone, without and with spin–orbit coupling, each started from r²SCAN, in our DFT code (5 atoms): 174 s on 16 vCPUs (Intel Xeon)."]}